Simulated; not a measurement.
{"series": "Ordered monolayers: R–COOH → RCOO* + ½ H₂; bare Pd(111); 5.09 molecules per nm²", "what_changes": "the tail", "about": "These values are gathered from the members' own records, and the series may have further members that aren't given here. A pair of members is compared in the methods that have both. The methods disagree on it if two put it in opposite orders, each by more than any stated margin, and it's otherwise too close to tell if one is within that margin. Signs are counted likewise. A percentage is null where the mean size is within the margin. Agreement between methods doesn't show that they're right.", "quantities": [{"quantity": "the energy of the equation, per molecule, in eV", "methods_and_checks": ["Plane-wave PAW DFT in VASP 6.6.1, at 0 K with no vibrations. rev-vdW-DF2 relaxed the structures, and r²SCAN+rVV10, optB88-vdW and BEEF-vdW are single points on those. These calculations missed our marks against measured monolayers, as their changes of work function are off by 69 to 87%, mostly too negative, and their energies are unchecked. A second, harder search of 55 random layers found a packing over 0.1 eV lower for 3 of them, by up to 0.3 eV (16%). It moved their changes of work function, which depend strongly on the packing, by about 0.14 eV (12%) on average, and by up to 1.6 eV."], "members": [{"member": "R = butyl", "rev-vdW-DF2": -0.54, "r²SCAN+rVV10": -0.69, "optB88-vdW": -0.77, "BEEF-vdW": -0.14}, {"member": "R = phenyl", "note": "A run with spin in rev-vdW-DF2, on the relaxations' k-points, kept 0.5 μB a cell, which the values leave out.", "rev-vdW-DF2": -0.65, "r²SCAN+rVV10": -0.86, "optB88-vdW": -0.88, "BEEF-vdW": -0.15}, {"member": "R = octyl", "rev-vdW-DF2": -0.85, "r²SCAN+rVV10": -1.0, "optB88-vdW": -1.21, "BEEF-vdW": -0.36}, {"member": "R = dodecyl", "rev-vdW-DF2": -1.16, "r²SCAN+rVV10": -1.32, "optB88-vdW": -1.66, "BEEF-vdW": -0.52}, {"member": "R = octadecyl", "rev-vdW-DF2": -1.63, "r²SCAN+rVV10": -1.78, "optB88-vdW": -2.35, "BEEF-vdW": -0.87}], "agreement": {"margin": 0.1, "all methods": {"on_each_member's_sign": {"agree": 5, "disagree": 0}, "on_each_pair's_order": {"agree": 9, "disagree": 0, "too_close_to_tell": 1}}, "r²SCAN+rVV10 against rev-vdW-DF2": {"on_each_member's_sign": {"agree": 5, "disagree": 0}, "on_each_pair's_order": {"agree": 10, "disagree": 0}, "mean_difference": -0.164, "mean_absolute_difference_as_percent_of_the_mean_size": 17.0, "mean_absolute_difference_in_changes_between_members_as_percent_of_their_mean_size": 4.8}, "optB88-vdW against rev-vdW-DF2": {"on_each_member's_sign": {"agree": 5, "disagree": 0}, "on_each_pair's_order": {"agree": 10, "disagree": 0}, "mean_difference": -0.408, "mean_absolute_difference_as_percent_of_the_mean_size": 42.2, "mean_absolute_difference_in_changes_between_members_as_percent_of_their_mean_size": 46.5}, "BEEF-vdW against rev-vdW-DF2": {"on_each_member's_sign": {"agree": 5, "disagree": 0}, "on_each_pair's_order": {"agree": 9, "disagree": 0, "too_close_to_tell": 1}, "mean_difference": 0.558, "mean_absolute_difference_as_percent_of_the_mean_size": 57.8, "mean_absolute_difference_in_changes_between_members_as_percent_of_their_mean_size": 32.3}}}, {"quantity": "the change of work function, in eV", "methods_and_checks": ["Plane-wave PAW DFT in VASP 6.6.1, at 0 K with no vibrations. rev-vdW-DF2 relaxed the structures, and r²SCAN+rVV10, optB88-vdW and BEEF-vdW are single points on those. These calculations missed our marks against measured monolayers, as their changes of work function are off by 69 to 87%, mostly too negative, and their energies are unchecked. A second, harder search of 55 random layers found a packing over 0.1 eV lower for 3 of them, by up to 0.3 eV (16%). It moved their changes of work function, which depend strongly on the packing, by about 0.14 eV (12%) on average, and by up to 1.6 eV."], "members": [{"member": "R = butyl", "rev-vdW-DF2": -1.42, "r²SCAN+rVV10": -1.3, "optB88-vdW": -1.38, "BEEF-vdW": -1.19}, {"member": "R = phenyl", "note": "A run with spin in rev-vdW-DF2, on the relaxations' k-points, kept 0.5 μB a cell, which the values leave out.", "rev-vdW-DF2": -1.64, "r²SCAN+rVV10": -1.56, "optB88-vdW": -1.6, "BEEF-vdW": -1.43}, {"member": "R = octyl", "rev-vdW-DF2": -1.39, "r²SCAN+rVV10": -1.28, "optB88-vdW": -1.34, "BEEF-vdW": -1.15}, {"member": "R = dodecyl", "rev-vdW-DF2": -1.45, "r²SCAN+rVV10": -1.34, "optB88-vdW": -1.39, "BEEF-vdW": -1.21}, {"member": "R = octadecyl", "rev-vdW-DF2": -1.4, "r²SCAN+rVV10": -1.3, "optB88-vdW": -1.38, "BEEF-vdW": -1.19}], "agreement": {"margin": 0.3, "all methods": {"on_each_member's_sign": {"agree": 5, "disagree": 0}, "on_each_pair's_order": {"agree": 0, "disagree": 0, "too_close_to_tell": 10}}, "r²SCAN+rVV10 against rev-vdW-DF2": {"on_each_member's_sign": {"agree": 5, "disagree": 0}, "on_each_pair's_order": {"agree": 0, "disagree": 0, "too_close_to_tell": 10}, "mean_difference": 0.104, "mean_absolute_difference_as_percent_of_the_mean_size": 7.1, "mean_absolute_difference_in_changes_between_members_as_percent_of_their_mean_size": null}, "optB88-vdW against rev-vdW-DF2": {"on_each_member's_sign": {"agree": 5, "disagree": 0}, "on_each_pair's_order": {"agree": 0, "disagree": 0, "too_close_to_tell": 10}, "mean_difference": 0.042, "mean_absolute_difference_as_percent_of_the_mean_size": 2.9, "mean_absolute_difference_in_changes_between_members_as_percent_of_their_mean_size": null}, "BEEF-vdW against rev-vdW-DF2": {"on_each_member's_sign": {"agree": 5, "disagree": 0}, "on_each_pair's_order": {"agree": 0, "disagree": 0, "too_close_to_tell": 10}, "mean_difference": 0.226, "mean_absolute_difference_as_percent_of_the_mean_size": 15.5, "mean_absolute_difference_in_changes_between_members_as_percent_of_their_mean_size": null}}}]}